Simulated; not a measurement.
{"formula": "La6Si2AsTe3", "space_group": "C2/m", "property": "plasma frequency and Fermi velocity", "method": {"name": "r²SCAN+rVV10", "program": "The DFT code and BoltzTraP2 26.3.1", "known_error": "In our tests on 28 metals, its plasma frequencies missed the measured ones by 13% in the median and were mostly too high, most of all in the magnets Fe and FeSn, at 1.7 and 2.6 times the measured."}, "notes": ["BoltzTraP2 interpolated the bands from 1171 irreducible k-points. The sums over the Fermi surface are at 300 K, without spin–orbit coupling. The plasma frequency is Drude's, unscreened. All electrons are taken to have one mean free path λ, which isn't calculated. Correlations that make electrons heavier are left out."], "structure": {"cell": {"a": 19.69, "b": 4.458, "c": 9.059, "beta": 104.5}, "sites": [["La", "4i", 0.1622, 0, 0.0996], ["La", "4i", 0.1725, 0, 0.5689], ["La", "4i", 0.4928, 0, 0.7622], ["Si", "4i", 0.3343, 0, 0.6686], ["As", "2a", 0, 0, 0], ["Te", "2c", 0, 0, 0.5], ["Te", "4i", 0.3345, 0, 0.1664]], "relaxed_in": "r²SCAN+rVV10", "starting_structure": "a guess, made by putting other elements into a known structure and scaling its cell"}, "values": {"plasma_frequency_eV": 2.59, "rms_fermi_velocity_1e5_m_per_s": 5.84, "resistivity_times_mean_free_path_1e-16_ohm_m2": 43.3, "lowest_plasma_frequency_eV": 2.38, "highest_plasma_frequency_eV": 2.75, "resistivity_times_mean_free_path_along_best_axis_1e-16_ohm_m2": 38.3, "resistivity_times_mean_free_path_along_worst_axis_1e-16_ohm_m2": 51.4}, "ground_state": {"method": "r²SCAN+rVV10", "program": "dft", "energy_above_hull_meV_per_atom": 4, "magnetic_order": "none"}, "notes_on_the_results": {"notes": ["The plasma frequency is 2.75 eV along b, 2.63 at 21° from the normal to the ab plane and 2.38 along [10−1], with a root mean square of 2.59. On their own k-mesh, these sums have 0.24 states per eV and atom at the Fermi level.", "The resistivity times λ is 38.3 × 10⁻¹⁶ Ω m² along b, 42.2 at 16° from the normal to the ab plane and 51.4 at 16° from a, with a harmonic mean of 43.3."]}, "run_times": {"this_property": ["r²SCAN+rVV10 single point with band energies, 7 runs (12 atoms, 135 k-points): from 10 s (bands at 60 k-points) to 48 s (bands at 1,171 k-points) on 16 vCPUs (AMD EPYC), summing to 3.6 min.", "BoltzTraP2, band interpolation and Boltzmann transport, 4 runs (12 atoms, 3 bands): from 2 s (168 irreducible k-points) to 5 s (1,171 irreducible k-points) on 4 vCPUs (AMD EPYC), summing to 12 s.", "Together these used 59 vCPU-minutes."]}}